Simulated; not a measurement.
{"series": "Single impacts of H at 25 eV on a monolayer of WS₂, along the normal", "what_changes": "the aim", "about": "These values are gathered from the members' own records, and the series may have further members that aren't given here. A pair of members is compared in the methods that have both. The methods disagree on it if two put it in opposite orders, each by more than any stated margin, and it's otherwise too close to tell if one is within that margin. Signs are counted likewise. A percentage is null where the mean size is within the margin. Agreement between methods doesn't show that they're right.", "quantities": [{"quantity": "the share of its energy that the projectile takes away, in %", "methods_and_checks": ["Each value is from one trajectory of a neutral atom into a slab at rest, by Born–Oppenheimer dynamics in VASP in the functional that is named. It hasn't been checked against measurements. The periodic cells are small, which can change what leaves and the damage. Such cells were tested against much larger ones with Ar, on a learned potential. Where either cell lost an atom off its top, both lost as many in about 70%. The counts of broken bonds differed by 28% of their mean. Bonds are judged by distance."], "members": [{"member": "a point 0.1 Å from the highest W atom", "note": "In r²SCAN: The H is reflected, and keeps 24.46 eV (97.8% of its energy). Nothing else leaves within 75 fs. No bond is left broken or new. Its own record lists a doubt.", "r²SCAN": 97.8}, {"member": "point 1 of an evenly scattered sequence", "note": "In r²SCAN: The H is reflected, and keeps 14.15 eV (56.6% of its energy). Nothing else leaves within 600 fs. No bond is left broken or new. Its own record lists a doubt.", "r²SCAN": 56.6}]}, {"quantity": "the projectile's greatest depth beneath the host's highest atom, in Å", "methods_and_checks": ["Each value is from one trajectory of a neutral atom into a slab at rest, by Born–Oppenheimer dynamics in VASP in the functional that is named. It hasn't been checked against measurements."], "members": [{"member": "a point 0.1 Å from the highest W atom", "note": "Its own record lists a doubt.", "r²SCAN": 0.75}, {"member": "point 1 of an evenly scattered sequence", "note": "Its own record lists a doubt.", "r²SCAN": 0.45}]}, {"quantity": "the greatest kinetic energy of any of the slab's atoms, in eV", "methods_and_checks": ["Each value is from one trajectory of a neutral atom into a slab at rest, by Born–Oppenheimer dynamics in VASP in the functional that is named. It hasn't been checked against measurements."], "members": [{"member": "a point 0.1 Å from the highest W atom", "note": "Its own record lists a doubt.", "r²SCAN": 0.54}, {"member": "point 1 of an evenly scattered sequence", "note": "Its own record lists a doubt.", "r²SCAN": 4.22}]}, {"quantity": "the potential energy at the step with the greatest force on the projectile, in eV", "methods_and_checks": ["Single points in VASP on structures from one r²SCAN trajectory for each member, counted from the slab at rest and the projectile far away. All the methods share those structures, and what an impact leaves is partly chance, so their agreement doesn't make a jump between members a trend. No such energy has been checked against a measurement."], "members": [{"member": "a point 0.1 Å from the highest W atom", "note": "Its own record lists a doubt.", "r²SCAN": 24.43, "r²SCAN+rVV10": 24.41, "PBEsol": 24.35, "RPBE": 24.85}, {"member": "point 1 of an evenly scattered sequence", "note": "Its own record lists a doubt.", "r²SCAN": 23.14, "r²SCAN+rVV10": 23.13, "PBEsol": 23.17, "RPBE": 23.49}], "agreement": {"margin": 0.2, "all methods": {"on_each_member's_sign": {"agree": 2, "disagree": 0}, "on_each_pair's_order": {"agree": 1, "disagree": 0}}, "r²SCAN+rVV10 against r²SCAN": {"on_each_member's_sign": {"agree": 2, "disagree": 0}, "on_each_pair's_order": {"agree": 1, "disagree": 0}, "mean_difference": -0.015, "mean_absolute_difference_as_percent_of_the_mean_size": 0.1, "mean_absolute_difference_in_changes_between_members_as_percent_of_their_mean_size": 0.8}, "PBEsol against r²SCAN": {"on_each_member's_sign": {"agree": 2, "disagree": 0}, "on_each_pair's_order": {"agree": 1, "disagree": 0}, "mean_difference": -0.025, "mean_absolute_difference_as_percent_of_the_mean_size": 0.2, "mean_absolute_difference_in_changes_between_members_as_percent_of_their_mean_size": 8.5}, "RPBE against r²SCAN": {"on_each_member's_sign": {"agree": 2, "disagree": 0}, "on_each_pair's_order": {"agree": 1, "disagree": 0}, "mean_difference": 0.385, "mean_absolute_difference_as_percent_of_the_mean_size": 1.6, "mean_absolute_difference_in_changes_between_members_as_percent_of_their_mean_size": 5.4}}}]}